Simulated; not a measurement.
{"property": "nucleation of a metal on a surface: a small cluster, flat against heaped", "metal": "In", "atoms": 3, "substrate": "β-Si₃N₄(10-10) with 4.5 NH₂ and 4.5 NH per nm²", "series": ["In clusters on β-Si₃N₄(10-10) with 4.5 NH₂ and 4.5 NH per nm², by the number of atoms", "Clusters of 3 atoms on β-Si₃N₄(10-10) with 4.5 NH₂ and 4.5 NH per nm², by the metal", "Clusters of 3 In atoms, by the substrate"], "slab": "The slab was cut from the bulk crystal, with six planes of Si. Its lowest layers are held at the bulk's places, and their cut bonds are capped with H. Its top was annealed with the learned potential PET-MAD-S 1.6, and r²SCAN+rVV10 then chose among several forms. Its cell has 120 atoms.", "method": "Plane-wave PAW DFT, with a dipole correction, a 2×2 k-mesh and 0.03 eV of Gaussian smearing, from which the energies are extrapolated to none. r²SCAN+rVV10 (cutoff 510 eV) chose the structures. PBEsol (510 eV) and rev-vdW-DF2 (510 eV) relaxed those again wherever they give a value, with no wider search. All are on r²SCAN+rVV10's lattice. In the DFT code each final energy had a search for lower electronic states with collinear spins, which doesn't try every magnetic order. There is no spin–orbit, zero-point or thermal term, and no vibrations were calculated. The free atom is in each method's lowest state, which needn't be the real atom's.", "search": "The learned potentials PET-MAD-S v1.6.0 and PET-OMat-S v1.0.0 (with D3) and a third one relaxed 390 random, grown and altered starts, and any that split or came within 4.3 Å of its periodic image was dropped. r²SCAN+rVV10 at 450 eV on a 1×1 k-mesh shifted off Γ began to relax 17 of their low structures, and went on with 8, of which 4 had the full settings. A potential also chose some of the relaxations' steps, but every structure here ends on DFT's own forces (at most 0.06 eV/Å, or 0.08 in the other relaxed methods).", "definitions": "A cluster is heaped if an atom sits on top of others, or stands over 1.2 Å above one and clearly further from the slab, so an upright one counts. Any other is called flat, and can be tilted, puckered or even three-dimensional. Either may be a saddle. One under which a bond of the slab has parted counts apart, as reacted. Reactions, alloying and defects weren't searched for. But for their difference, the energies are of the lower of flat and heaped, and a positive binding is a gain.", "known_errors": "This method missed our own marks against measurements. In r²SCAN+rVV10, dimers' binding on metals had a median error of 47% (0.09 eV; always guessing the measured median gives 34%), too strong in 6 of 14, with the right sign in 10 of 11 changes over 0.1 eV. Lone atoms' binding, nearly all on metals, had a median error of 26% (0.53 eV; always guessing the measured median gives 15%), too strong in 21 of 26, with the right sign in 48 of 62 changes over 0.1 eV. Whether the flat cluster of six is the lower gave the observed wetting in 50 of 59 pairs, and wrongly said 'wets' in 9 and 'does not wet' in 0, while guessing that metals alone are wetted gets 50. No nitride, silica or passivated face was among these. A search of twice the effort from another seed, on 25 random pairs of this sort, ended over 0.1 eV lower for 8 of 129 structures and as much higher for 1 (by at most 1.2 eV, or 11% of that one's binding against free atoms). It found 6 forms that the first hadn't, and missed 3. With a denser mesh (and a metal one layer thicker) or a wider sheet, the binding per atom of 12 clusters of four against free atoms moved by at most 0.09 eV (2%). Heaped less flat moved by at most 0.11 eV (10% of its mean size), but for one case whose new search missed the lowest heap, by 2.0 eV.", "doubts": ["Some of these results are doubtful; see the notes after them."], "note": "Its flat form's atoms differ in height by 1.1 Å, so that form isn't a level layer. Its heaped form reaches 1.2 Å deeper than the flat one, into the surface or a hollow of it, and so isn't a mound on top.", "energies_eV": {"heaped less flat, for the whole cluster (positive if flat is lower)": {"r²SCAN+rVV10": 0.19, "PBEsol": 0.14, "rev-vdW-DF2": 0.17}, "binding per atom, against lone adatoms": {"r²SCAN+rVV10": 0.67, "PBEsol": 0.77, "rev-vdW-DF2": 0.62}, "binding of the last atom, against a lone adatom": {"r²SCAN+rVV10": 1.22, "PBEsol": 1.48, "rev-vdW-DF2": 1.13}, "binding per atom, against free atoms": {"r²SCAN+rVV10": 1.56, "PBEsol": 1.54, "rev-vdW-DF2": 1.41}}, "agreement_on_the_sign": {"heaped less flat, for the whole cluster (positive if flat is lower)": "all 3 methods agree", "binding per atom, against lone adatoms": "all 3 methods agree"}, "structures_in_r²SCAN+rVV10": {"surface_cell_ang": [[11.56, 0.0], [-1.57, 11.45]], "flat": {"shape": "planar", "raised_atoms": 0, "distances_between_neighbours_ang": [2.84, 2.86, 2.9], "each_atom's_nearest_in_the_slab_ang": ["H 3.10, H 3.39", "N 2.35, N 2.37", "H 3.15, H 3.44"], "heights_over_the_clean_slab's_highest_atom_but_H_ang": [2.0, 0.88, 1.78], "largest_move_of_a_slab_atom_but_H_ang": 0.21, "bader_charge_e": -0.03, "atoms'_Hirshfeld_moments_muB": [0.4, 0.0, 0.5], "moment_of_the_cell_muB": 1.0, "highest_filled_and_lowest_empty_level_on_the_mesh_from_the_vacuum_eV": [-3.79, -2.78], "binding_within_the_cluster_lifted_off_and_frozen_eV": 3.03, "binding_of_that_frozen_cluster_to_the_slab_eV": 1.65, "distance_to_its_periodic_image_ang": 8.9, "atoms_from_its_middle_ang": ["In -1.58 0.01 0.45", "In 0.68 1.37 -0.67", "In 0.89 -1.38 0.22"], "nearest_slab_atoms_ang": ["N 2.83 1.79 -1.54", "N 0.60 3.57 -1.54", "H 1.31 4.11 -1.04", "H 3.19 2.64 -1.10", "H 3.46 1.03 -1.23", "H -0.30 3.99 -1.26", "H -3.72 -1.71 -0.97", "H -0.80 -0.36 -2.83", "H 1.17 -2.09 -2.83"]}, "heaped": {"shape": "planar", "raised_atoms": 2, "distances_between_neighbours_ang": [2.84, 2.87, 2.87], "each_atom's_nearest_in_the_slab_ang": ["H 3.38", "H 3.62", "N 2.37, N 2.42, H 2.72"], "heights_over_the_clean_slab's_highest_atom_but_H_ang": [1.79, 2.39, -0.32], "largest_move_of_a_slab_atom_but_H_ang": 0.31, "bader_charge_e": 0.02, "atoms'_Hirshfeld_moments_muB": [0.5, 0.4, 0.0], "moment_of_the_cell_muB": 1.0, "highest_filled_and_lowest_empty_level_on_the_mesh_from_the_vacuum_eV": [-3.69, -2.6], "binding_within_the_cluster_lifted_off_and_frozen_eV": 3.02, "binding_of_that_frozen_cluster_to_the_slab_eV": 1.46, "distance_to_its_periodic_image_ang": 9.6, "atoms_from_its_middle_ang": ["In 1.20 -1.03 0.51", "In -0.91 0.82 1.10", "In -0.29 0.22 -1.61"], "nearest_slab_atoms_ang": ["N -1.30 1.23 -3.50", "N 0.90 -0.71 -3.50", "H 1.51 -1.32 -2.95", "H -2.03 1.78 -3.02", "H 1.72 2.28 -0.90", "H -1.97 -2.29 -0.73", "N 1.38 2.08 -3.71", "H 3.65 0.84 -0.88"]}}, "lone_adatom": {"binding_against_the_free_atom_eV": {"r²SCAN+rVV10": 0.88, "PBEsol": 0.76, "rev-vdW-DF2": 0.78}, "in_r²SCAN+rVV10": {"each_atom's_nearest_in_the_slab_ang": ["N 2.60, H 2.81, H 2.81, H 2.87"], "heights_over_the_clean_slab's_highest_atom_but_H_ang": [0.57], "largest_move_of_a_slab_atom_but_H_ang": 0.11, "bader_charge_e": 0.07, "atoms'_Hirshfeld_moments_muB": [0.6], "moment_of_the_cell_muB": 1.0, "highest_filled_and_lowest_empty_level_on_the_mesh_from_the_vacuum_eV": [-2.59, -1.37]}}, "free_atom's_unpaired_electrons": {"r²SCAN+rVV10": 1.0, "PBEsol": 1.0, "rev-vdW-DF2": 1.0, "HSE06+D3(BJ)": 1.0}, "clean_slab_in_r²SCAN+rVV10": {"band_edges_from_the_vacuum_on_a_2x2_mesh_through_Gamma_eV": [-4.8, -0.71]}, "other_runs": "Those of the lone adatom, the clean slab and the other references are in this pair's record of two atoms, and each smaller cluster's in its own.", "notes_on_the_results": {"doubts": ["Under the heaped cluster of 2, a slab atom over 4.5 Å away moved by 1.0 Å, so its energy may include a change of the surface itself.", "Under the heaped cluster, a slab atom over 4.5 Å away moved by 1.0 Å, so its energy may include a change of the surface itself.", "The program questioned the state or energy of the heaped cluster of 2 in HSE06+D3(BJ) (dispersion_reference_change)."]}, "run_times": ["relaxations with a learned potential, and not DFT, 4 runs (123 atoms): 1 to 27 s each on one shared H100.", "search for a cluster's structures on the learned potential PET-MAD-S v1.6.0 (123 atoms): 1,125 s on 8 vCPUs (AMD EPYC).", "search for a cluster's structures on the learned potential PET-OMat-S v1.0.0 (123 atoms): 833 s on 8 vCPUs (Intel Xeon).", "r²SCAN+rVV10 points of a first look at a cluster, in the DFT code, 8 runs (123 atoms): 10 to 15 s each on one H100.", "r²SCAN+rVV10 points of a first look at a cluster (first steps chosen on PET-MAD-S v1.6.0, corrected to them), in the DFT code, 5 runs (123 atoms): 20 to 29 s each on one H100.", "r²SCAN+rVV10 points of a first look at a cluster (first steps chosen on PET-OMat-S v1.0.0, corrected to them), in the DFT code, 4 runs (123 atoms): 19 to 33 s each on one H100.", "r²SCAN+rVV10 points that relax a cluster, in the DFT code, 6 runs (123 atoms): 11 to 39 s each on one H100.", "r²SCAN+rVV10 points that relax a cluster (first steps chosen on PET-MAD-S v1.6.0, corrected to them), in the DFT code (123 atoms): 22 s on one H100.", "r²SCAN+rVV10 points that relax a cluster (first steps chosen on PET-OMat-S v1.0.0, corrected to them), in the DFT code (123 atoms): 39 s on one H100.", "r²SCAN+rVV10 points that relax a cluster, with the search for lower states, in the DFT code, 4 runs (123 atoms): 20 to 32 s each on one H100.", "PBEsol points that relax a cluster, with the search for lower states, in the DFT code, 2 runs (123 atoms): 29 to 31 s each on one H100.", "rev-vdW-DF2 points that relax a cluster, with the search for lower states, in the DFT code, 2 runs (123 atoms): 30 s each on one H100.", "r²SCAN+rVV10 single points of a cluster lifted off its slab, with the search for lower states, in the DFT code, 2 runs (3 atoms): 12 to 13 s each on one H100."]}